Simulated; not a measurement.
{"reaction": "Co(acac)2 + AlH3 → CoH(acac) + AlH2(acac)", "what": "Exchange of ligands in the gas: acac on Co changes places with H on the Al of AlH3.", "abbreviations": {"acac": "acetylacetonate, C5H7O2"}, "about": "One reaction of two uncharged molecules in the gas. The first is a precursor for atomic layer or chemical vapour deposition, a fragment of one or the product of its earlier exchanges, and the other a co-reactant, etchant, by-product or radical that it may meet. Such reactions run where doses overlap, and are only analogues of those on a surface. The reaction was listed by rule, so the same pair may react faster in another way, and its molecules may never have been made. Each is taken as a monomer, though some, such as BH3 and many of Al's, dimerise. Formulas show which atoms are joined, and no multiple bonds.", "method": {"program": "PySCF 2.15.1, in Gaussian basis sets with density fitting. Elements beyond Kr have scalar-relativistic core potentials, and lighter ones no relativity.", "search": "The learned potential OrbMol-v2 searched each molecule's shapes, conformers and spins. It sought the path from random guesses with the bonds half made, and by drawing the free molecules together, and followed each saddle down on both sides. Isomers of one complex are taken to interconvert freely.", "structures": "The lowest few forms of each molecule and the lowest path's saddles were relaxed in ωB97X-D3(BJ), in def2-TZVP with def2-SVP on C and H. So were that path's intermediates, and the reactants' complex and the deepest one where the potential binds them by over 34 kJ/mol, in one whole spin. That functional also gave the harmonic vibrations (by finite differences), the dipoles, the Mayer bond orders and the Hirshfeld charges, whose free atoms are spherical, spin-restricted Hartree–Fock ones.", "energies": "Single points on those structures in def2-TZVPD, with no counterpoise correction. ωB97M-V is the main method, and each molecule has the spin that is lowest in it. Open shells are unrestricted, and so is a singlet saddle, pair's complex or molecule with a partly filled d shell, where ωB97X-D3(BJ) finds that lower. Those states were tested for stability only in that functional, from which the others start. The d⁰ molecules of Cr, Ru and Os were tested too, unless a doubt says otherwise, but are taken as open shells only where all four functionals prefer that by 8 kJ/mol or more, since exact exchange favours it. Other singlet molecules are restricted and untested. r²SCAN has no exact exchange, and usually puts barriers too low. Spin–orbit coupling is left out, but for the levels of free O, OH and halogen atoms, which are from separate first-order PBE0 runs in our DFT code.", "thermal_terms": "Ideal gases at 1 bar, of rigid rotors with unscaled harmonic vibrations, each in one conformer. The entropy of modes under about 100 cm⁻¹ is damped by Grimme's formula. All the methods share these terms.", "rates": "Transition-state theory from the free reactants over each saddle, with Eckart's tunnelling. That is in series with their meeting, as hard spheres 5 Å across, and with the products' parting, by detailed balance with such a meeting (or for a single product, with its falling apart at kT/h). They're forward rates, in the limit of high pressure, with any complex in a steady state. An error of 10 kJ/mol changes one eightfold at 300 °C. The shared entropies' error can be tenfold too, and isn't in the spread."}, "known_errors": ["Against measurements on small molecules, ωB97M-V missed three of our five marks. Its reaction enthalpies are off by 7 kJ/mol on average (8%) in 27 cases with no transition metal, which passed, and by 20 (24%) in 14 with one, which missed. Its 16 rates of abstraction are off threefold on average, which passed. Its 12 other rates are off twentyfold, and their changes between like cases by 106%, which missed. The worst are its only two of transition metals: Ti(NMe2)4 with NH3 is ten million times too slow, for no known reason, and Fe(CO)4 with H2, which changes spin, 20,000 times too fast. Its 20 activation energies are off by 7 kJ/mol (42%), which missed. In that order CCSD(T), which lacks that Ti case, is off by 6%, 16%, elevenfold, eightfold and 21%. Four more cases have no calculated rate. Nearly all the rates are of silanes and germanes, and none is of Mo, W, Ru, Rh or Ir, nor of an exchange between centres, a silylation, an addition to an oxo or a transfer of O.", "In 47 random cases with a rate, most of them small, a separate search from other random starts gave one over ten times higher in 1 (2%), by 300,000 times, and over ten times lower in 2.", "DFT refines only the potential's lowest saddle for a stage, unless that fails. "], "molecules": {"Co(acac)2": {"spin": "quartet", "reacting_bonds": ["Co–O 1.95 Å, order 0.48; summed over that group's 2 donor atoms, 0.97"], "charges_e": ["Co +0.43"], "dipole_D": 0.01, "symmetry_number": 4}, "AlH3": {"spin": "singlet", "reacting_bonds": ["Al–H 1.59 Å, order 0.95"], "charges_e": ["Al +0.49"], "dipole_D": 0.0, "symmetry_number": 6}, "CoH(acac)": {"spin": "quartet", "reacting_bonds": ["Co–H 1.58 Å, order 0.98"], "charges_e": ["Co +0.37"], "dipole_D": 4.15, "symmetry_number": 1}, "AlH2(acac)": {"spin": "singlet", "reacting_bonds": ["Al–O 1.84 Å, order 0.69; summed over that group's 2 donor atoms, 1.38"], "charges_e": ["Al +0.41"], "dipole_D": 5.37, "symmetry_number": 2}}, "reaction_enthalpy_at_298_K_kJ_mol": {"ωB97M-V": -69.1, "PW6B95-D3(BJ)": -69.9, "PBE0-D3(BJ)": -68.9, "r²SCAN-D4": -73.4, "range": "4.5 kJ/mol, 6% of their mean size", "signs": "agree"}, "of_which_zero_point_kJ_mol": 5.6, "reaction_entropy_at_298_K_J_mol_K": 34.7, "ωB97M-V_reaction_free_energy_at_1_bar_kJ_mol": {"100 °C": -82.7, "200 °C": -87.2, "300 °C": -91.8, "400 °C": -96.6}, "rates": {"°C": [100, 200, 300, 400], "log10_rate_constant_cm3_per_molecule_and_s": {"ωB97M-V": [-9.4, -9.3, -9.3, -9.2], "PW6B95-D3(BJ)": [-9.4, -9.3, -9.3, -9.2], "PBE0-D3(BJ)": [-9.4, -9.3, -9.3, -9.2], "r²SCAN-D4": [-9.4, -9.3, -9.3, -9.2], "range": [0.0, 0.0, 0.0, 0.0]}, "ωB97M-V_log10_chance_per_collision": [0.0, 0.0, 0.0, 0.0], "ωB97M-V_limited_at_300_°C_by": "the reactants' meeting, so this is only a ceiling, and the need to line up can make the real rate far lower", "ωB97M-V_tunnelling_factor_at_the_highest_saddle": [1.0, 1.0, 1.0, 1.0]}, "doubts": ["Some of these results are doubtful; see the notes after them."], "notes_on_the_results": {"doubts": ["A stage of the quartet path has no saddle in DFT, and its rate takes that stage to be no bottleneck.", "Its highest saddle lies below the free reactants in electronic energy, where transition-state theory overstates the rate. No barrier was sought on the way into the complex before it."]}, "run_times": ["search over shapes, conformers and spins, with the learned potential OrbMol-v2 (29 atoms): 114 s on 16 vCPUs (Intel Xeon).", "ωB97X-D3(BJ) relaxations and vibrations, and single points in four functionals, in PySCF (29 atoms): 11,269 s on 16 vCPUs (Intel Xeon).", "search over shapes, conformers and spins, with the learned potential OrbMol-v2, 3 runs (4 to 17 atoms): 13 to 45 s each on 4 vCPUs (AMD EPYC, Intel Xeon).", "ωB97X-D3(BJ) relaxations and vibrations, and single points in four functionals, in PySCF (4 atoms): 15 s on 4 vCPUs (AMD EPYC).", "ωB97X-D3(BJ) relaxations and vibrations, and single points in four functionals, in PySCF, 2 runs (16 to 17 atoms): 460 to 2,475 s each on 8 vCPUs (AMD EPYC).", "search for a reaction's path, with the learned potential OrbMol-v2, 2 runs (33 atoms): 1,174 to 3,264 s each on 16 vCPUs (AMD EPYC, Intel Xeon).", "ωB97X-D3(BJ) saddle search and vibrations, and single points in four functionals, in PySCF, 2 runs (33 atoms): 8,041 to 21,594 s each on 32 vCPUs (AMD EPYC).", "ωB97X-D3(BJ) relaxation of a complex, its vibrations, and single points in four functionals, in PySCF, 3 runs (33 atoms): 7,825 to 12,136 s each on 32 vCPUs (AMD EPYC, Intel Xeon)."]}